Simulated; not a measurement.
{"series": "Selective deposition: Hf(MeCp)₂Me(OMe) [methoxo(methyl)bis(methylcyclopentadienyl)hafnium] on a layer of Si(nPr)(OMe)₃ [trimethoxy(propyl)silane] on each surface", "what_changes": "the surface", "about": "These values are gathered from the members' own records, and the series may have further members that aren't given here. A pair of members is compared in the methods that have both. The methods disagree on it if two put it in opposite orders, each by more than any stated margin, and it's otherwise too close to tell if one is within that margin. Signs are counted likewise. A percentage is null where the mean size is within the margin. Agreement between methods doesn't show that they're right.", "quantities": [{"quantity": "the whole precursor's adsorption energy on the full layer, in eV", "methods_and_checks": ["Plane-wave PAW DFT on slabs in the DFT code. Learned potentials proposed the structures, r²SCAN+rVV10 converged them, and any other method is a single point on those. Energies have no zero-point terms. Each member has the fastest of its searched reactions, by transition-state theory at 250 °C and 10 Pa, so the sort can change along the series. A product can fall back until its by-product leaves, or until a further step uses it up, which is assumed to take a second. An H atom that splits off an arriving molecule on a metal is assumed not to return. The layer is one packing in a small periodic cell, on an ideal slab, and a missing molecule repeats in every cell. A real layer has a range of gaps, and boundaries and dirt, and can spread aside to make room. A co-reactant can also change it, as by hydrolysing a silane's remaining ligands. So these numbers don't say whether a real film grows. No barrier in a layer has been checked against a measurement. Forty cases on layers were searched again, from another seed and with twice the effort. In r²SCAN+rVV10, 76 bound states moved by 0.06 eV on average (5% of the binding), and three were lower by 0.2 to 0.9 eV. 126 reactions' tops moved by 0.15 eV (13% of their mean distance from the gas's level): 12 were lower by 0.2 to 1.3 eV, and 14 higher by 0.2 to 1.0. So the fastest rate at 250 °C moved over a hundredfold on 17 of 75 faces. Both searches share their potentials and their rules for sites, and can miss the same path. These are calculated steps on ideal slabs, and no forecast of whether or where a film grows, even where the methods agree. A rule that we built on such steps called 22 of 50 published cases of selective deposition rightly (44%), where always saying “no selectivity” gets 25."], "members": [{"member": "amorphous HfO₂ with 6.7 OH per nm²", "r²SCAN+rVV10": -0.83, "rev-vdW-DF2": -0.72, "optB88-vdW": -1.1, "HSE06-D3(BJ)": -0.84, "ωB97M-V": -0.98}, {"member": "amorphous SiO₂ with 4.1 OH per nm²", "r²SCAN+rVV10": -0.69, "rev-vdW-DF2": -0.66, "optB88-vdW": -1.0, "HSE06-D3(BJ)": -0.75, "ωB97M-V": -0.82}, {"member": "bare Ru(0001)", "r²SCAN+rVV10": -0.81, "rev-vdW-DF2": -0.67, "optB88-vdW": -1.0}, {"member": "bare W(110)", "r²SCAN+rVV10": -1.12, "rev-vdW-DF2": -1.01, "optB88-vdW": -1.39}], "agreement": {"margin": 0.1, "all methods": {"on_each_member's_sign": {"agree": 4, "disagree": 0}, "on_each_pair's_order": {"agree": 3, "disagree": 0, "too_close_to_tell": 3}}, "rev-vdW-DF2 against r²SCAN+rVV10": {"on_each_member's_sign": {"agree": 4, "disagree": 0}, "on_each_pair's_order": {"agree": 3, "disagree": 0, "too_close_to_tell": 3}, "mean_difference": 0.0975, "mean_absolute_difference_as_percent_of_the_mean_size": 11.3, "mean_absolute_difference_in_changes_between_members_as_percent_of_their_mean_size": 25.2}, "optB88-vdW against r²SCAN+rVV10": {"on_each_member's_sign": {"agree": 4, "disagree": 0}, "on_each_pair's_order": {"agree": 3, "disagree": 0, "too_close_to_tell": 3}, "mean_difference": -0.26, "mean_absolute_difference_as_percent_of_the_mean_size": 30.1, "mean_absolute_difference_in_changes_between_members_as_percent_of_their_mean_size": 27.5}, "HSE06-D3(BJ) against r²SCAN+rVV10": {"on_each_member's_sign": {"agree": 2, "disagree": 0}, "on_each_pair's_order": {"agree": 0, "disagree": 0, "too_close_to_tell": 1}, "mean_difference": -0.035, "mean_absolute_difference_as_percent_of_the_mean_size": 4.6, "mean_absolute_difference_in_changes_between_members_as_percent_of_their_mean_size": 35.7}, "ωB97M-V against r²SCAN+rVV10": {"on_each_member's_sign": {"agree": 2, "disagree": 0}, "on_each_pair's_order": {"agree": 1, "disagree": 0}, "mean_difference": -0.14, "mean_absolute_difference_as_percent_of_the_mean_size": 18.4, "mean_absolute_difference_in_changes_between_members_as_percent_of_their_mean_size": 14.3}}}, {"quantity": "the energy of the fastest reaction's top on the full layer, from the reactants, in eV", "methods_and_checks": ["Plane-wave PAW DFT on slabs in the DFT code. Learned potentials proposed the structures, r²SCAN+rVV10 converged them, and any other method is a single point on those. Energies have no zero-point terms. Each member has the fastest of its searched reactions, by transition-state theory at 250 °C and 10 Pa, so the sort can change along the series. A product can fall back until its by-product leaves, or until a further step uses it up, which is assumed to take a second. An H atom that splits off an arriving molecule on a metal is assumed not to return. The layer is one packing in a small periodic cell, on an ideal slab, and a missing molecule repeats in every cell. A real layer has a range of gaps, and boundaries and dirt, and can spread aside to make room. A co-reactant can also change it, as by hydrolysing a silane's remaining ligands. So these numbers don't say whether a real film grows. No barrier in a layer has been checked against a measurement. Forty cases on layers were searched again, from another seed and with twice the effort. In r²SCAN+rVV10, 76 bound states moved by 0.06 eV on average (5% of the binding), and three were lower by 0.2 to 0.9 eV. 126 reactions' tops moved by 0.15 eV (13% of their mean distance from the gas's level): 12 were lower by 0.2 to 1.3 eV, and 14 higher by 0.2 to 1.0. So the fastest rate at 250 °C moved over a hundredfold on 17 of 75 faces. Both searches share their potentials and their rules for sites, and can miss the same path. These are calculated steps on ideal slabs, and no forecast of whether or where a film grows, even where the methods agree. A rule that we built on such steps called 22 of 50 published cases of selective deposition rightly (44%), where always saying “no selectivity” gets 25."], "members": [{"member": "amorphous HfO₂ with 6.7 OH per nm²", "note": "[C₅H₁₃O₂Si]* + Hf(MeCp)₂Me(OMe) → Me* + [C₅H₁₃O₂Si]Hf(MeCp)₂(OMe)*, where the inhibitor's group is in square brackets. Its top is a constrained structure, and no saddle. Somewhere on its path other bonds changed too, or an inhibitor was pushed up.", "r²SCAN+rVV10": 2.42, "rev-vdW-DF2": 2.74, "optB88-vdW": 2.3, "HSE06-D3(BJ)": 2.58, "ωB97M-V": 2.15}, {"member": "amorphous SiO₂ with 4.1 OH per nm²", "note": "O–[C₅H₁₃O₂Si]* + Hf(MeCp)₂Me(OMe) → O–Hf(MeCp)₂(OMe)* + [C₅H₁₃O₂Si]Me, where the inhibitor's group is in square brackets. Its top is a constrained structure, and no saddle.", "r²SCAN+rVV10": 3.06, "rev-vdW-DF2": 3.35, "optB88-vdW": 2.92, "HSE06-D3(BJ)": 3.36, "ωB97M-V": 2.9}, {"member": "bare Ru(0001)", "note": "Hf(MeCp)₂Me(OMe) → C₁₄H₁₉HfO* + H*, by C–H scission. Its product has a HfC₁₄H₁₉O with no bond to the face or the layer. Whether that would stay wasn't calculated.", "r²SCAN+rVV10": 1.36, "rev-vdW-DF2": 1.6, "optB88-vdW": 1.35}, {"member": "bare W(110)", "note": "Hf(MeCp)₂Me(OMe) → C₁₄H₁₉HfO* + H*, by C–H scission. Its product has a HfC₁₄H₁₉O with no bond to the face or the layer. Whether that would stay wasn't calculated.", "r²SCAN+rVV10": 0.89, "rev-vdW-DF2": 1.06, "optB88-vdW": 0.74}], "agreement": {"margin": 0.1, "all methods": {"on_each_member's_sign": {"agree": 4, "disagree": 0}, "on_each_pair's_order": {"agree": 6, "disagree": 0}}, "rev-vdW-DF2 against r²SCAN+rVV10": {"on_each_member's_sign": {"agree": 4, "disagree": 0}, "on_each_pair's_order": {"agree": 6, "disagree": 0}, "mean_difference": 0.255, "mean_absolute_difference_as_percent_of_the_mean_size": 13.2, "mean_absolute_difference_in_changes_between_members_as_percent_of_their_mean_size": 6.6}, "optB88-vdW against r²SCAN+rVV10": {"on_each_member's_sign": {"agree": 4, "disagree": 0}, "on_each_pair's_order": {"agree": 6, "disagree": 0}, "mean_difference": -0.105, "mean_absolute_difference_as_percent_of_the_mean_size": 5.4, "mean_absolute_difference_in_changes_between_members_as_percent_of_their_mean_size": 5.8}, "HSE06-D3(BJ) against r²SCAN+rVV10": {"on_each_member's_sign": {"agree": 2, "disagree": 0}, "on_each_pair's_order": {"agree": 1, "disagree": 0}, "mean_difference": 0.23, "mean_absolute_difference_as_percent_of_the_mean_size": 8.4, "mean_absolute_difference_in_changes_between_members_as_percent_of_their_mean_size": 21.9}, "ωB97M-V against r²SCAN+rVV10": {"on_each_member's_sign": {"agree": 2, "disagree": 0}, "on_each_pair's_order": {"agree": 1, "disagree": 0}, "mean_difference": -0.215, "mean_absolute_difference_as_percent_of_the_mean_size": 7.8, "mean_absolute_difference_in_changes_between_members_as_percent_of_their_mean_size": 17.2}}}, {"quantity": "the whole precursor's adsorption energy on the layer with one molecule missing, in eV", "methods_and_checks": ["Plane-wave PAW DFT on slabs in the DFT code. Learned potentials proposed the structures, r²SCAN+rVV10 converged them, and any other method is a single point on those. Energies have no zero-point terms. Each member has the fastest of its searched reactions, by transition-state theory at 250 °C and 10 Pa, so the sort can change along the series. A product can fall back until its by-product leaves, or until a further step uses it up, which is assumed to take a second. An H atom that splits off an arriving molecule on a metal is assumed not to return. The layer is one packing in a small periodic cell, on an ideal slab, and a missing molecule repeats in every cell. A real layer has a range of gaps, and boundaries and dirt, and can spread aside to make room. A co-reactant can also change it, as by hydrolysing a silane's remaining ligands. So these numbers don't say whether a real film grows. No barrier in a layer has been checked against a measurement. Forty cases on layers were searched again, from another seed and with twice the effort. In r²SCAN+rVV10, 76 bound states moved by 0.06 eV on average (5% of the binding), and three were lower by 0.2 to 0.9 eV. 126 reactions' tops moved by 0.15 eV (13% of their mean distance from the gas's level): 12 were lower by 0.2 to 1.3 eV, and 14 higher by 0.2 to 1.0. So the fastest rate at 250 °C moved over a hundredfold on 17 of 75 faces. Both searches share their potentials and their rules for sites, and can miss the same path. These are calculated steps on ideal slabs, and no forecast of whether or where a film grows, even where the methods agree. A rule that we built on such steps called 22 of 50 published cases of selective deposition rightly (44%), where always saying “no selectivity” gets 25."], "members": [{"member": "amorphous HfO₂ with 6.7 OH per nm²", "r²SCAN+rVV10": -1.11, "rev-vdW-DF2": -0.97, "optB88-vdW": -1.37, "HSE06-D3(BJ)": -1.21, "ωB97M-V": -1.27}, {"member": "amorphous SiO₂ with 4.1 OH per nm²", "r²SCAN+rVV10": -0.88, "rev-vdW-DF2": -0.77, "optB88-vdW": -1.2, "HSE06-D3(BJ)": -0.9, "ωB97M-V": -1.03}, {"member": "bare Ru(0001)", "r²SCAN+rVV10": -1.73, "rev-vdW-DF2": -1.41, "optB88-vdW": -1.59}, {"member": "bare W(110)", "r²SCAN+rVV10": -1.93, "rev-vdW-DF2": -1.55, "optB88-vdW": -1.63}], "agreement": {"margin": 0.1, "all methods": {"on_each_member's_sign": {"agree": 4, "disagree": 0}, "on_each_pair's_order": {"agree": 5, "disagree": 0, "too_close_to_tell": 1}}, "rev-vdW-DF2 against r²SCAN+rVV10": {"on_each_member's_sign": {"agree": 4, "disagree": 0}, "on_each_pair's_order": {"agree": 6, "disagree": 0}, "mean_difference": 0.238, "mean_absolute_difference_as_percent_of_the_mean_size": 16.8, "mean_absolute_difference_in_changes_between_members_as_percent_of_their_mean_size": 26.3}, "optB88-vdW against r²SCAN+rVV10": {"on_each_member's_sign": {"agree": 4, "disagree": 0}, "on_each_pair's_order": {"agree": 5, "disagree": 0, "too_close_to_tell": 1}, "mean_difference": -0.035, "mean_absolute_difference_as_percent_of_the_mean_size": 18.1, "mean_absolute_difference_in_changes_between_members_as_percent_of_their_mean_size": 59.9}, "HSE06-D3(BJ) against r²SCAN+rVV10": {"on_each_member's_sign": {"agree": 2, "disagree": 0}, "on_each_pair's_order": {"agree": 1, "disagree": 0}, "mean_difference": -0.06, "mean_absolute_difference_as_percent_of_the_mean_size": 6.0, "mean_absolute_difference_in_changes_between_members_as_percent_of_their_mean_size": 34.8}, "ωB97M-V against r²SCAN+rVV10": {"on_each_member's_sign": {"agree": 2, "disagree": 0}, "on_each_pair's_order": {"agree": 1, "disagree": 0}, "mean_difference": -0.155, "mean_absolute_difference_as_percent_of_the_mean_size": 15.6, "mean_absolute_difference_in_changes_between_members_as_percent_of_their_mean_size": 4.3}}}, {"quantity": "the energy of the fastest reaction's top on the layer with one molecule missing, from the reactants, in eV", "methods_and_checks": ["Plane-wave PAW DFT on slabs in the DFT code. Learned potentials proposed the structures, r²SCAN+rVV10 converged them, and any other method is a single point on those. Energies have no zero-point terms. Each member has the fastest of its searched reactions, by transition-state theory at 250 °C and 10 Pa, so the sort can change along the series. A product can fall back until its by-product leaves, or until a further step uses it up, which is assumed to take a second. An H atom that splits off an arriving molecule on a metal is assumed not to return. The layer is one packing in a small periodic cell, on an ideal slab, and a missing molecule repeats in every cell. A real layer has a range of gaps, and boundaries and dirt, and can spread aside to make room. A co-reactant can also change it, as by hydrolysing a silane's remaining ligands. So these numbers don't say whether a real film grows. No barrier in a layer has been checked against a measurement. Forty cases on layers were searched again, from another seed and with twice the effort. In r²SCAN+rVV10, 76 bound states moved by 0.06 eV on average (5% of the binding), and three were lower by 0.2 to 0.9 eV. 126 reactions' tops moved by 0.15 eV (13% of their mean distance from the gas's level): 12 were lower by 0.2 to 1.3 eV, and 14 higher by 0.2 to 1.0. So the fastest rate at 250 °C moved over a hundredfold on 17 of 75 faces. Both searches share their potentials and their rules for sites, and can miss the same path. These are calculated steps on ideal slabs, and no forecast of whether or where a film grows, even where the methods agree. A rule that we built on such steps called 22 of 50 published cases of selective deposition rightly (44%), where always saying “no selectivity” gets 25."], "members": [{"member": "amorphous HfO₂ with 6.7 OH per nm²", "note": "O–H* + Hf(MeCp)₂Me(OMe) → O–Hf(MeCp)₂Me* + MeOH. Its top is a constrained structure, and no saddle. Somewhere on its path other bonds changed too, or an inhibitor was pushed up. Its products apart lie higher still.", "r²SCAN+rVV10": 0.51, "rev-vdW-DF2": 0.79, "optB88-vdW": 0.3, "HSE06-D3(BJ)": 0.56, "ωB97M-V": 0.31}, {"member": "amorphous SiO₂ with 4.1 OH per nm²", "note": "O–H* + Hf(MeCp)₂Me(OMe) → O–Hf(MeCp)₂Me* + MeOH.", "r²SCAN+rVV10": -0.04, "rev-vdW-DF2": 0.2, "optB88-vdW": -0.31, "HSE06-D3(BJ)": 0.08, "ωB97M-V": -0.23}, {"member": "bare Ru(0001)", "note": "Hf(MeCp)₂Me(OMe) → C₁₄H₁₉HfO* + H*, by C–H scission. Somewhere on its path other bonds changed too, or an inhibitor was pushed up.", "r²SCAN+rVV10": -0.98, "rev-vdW-DF2": -0.45, "optB88-vdW": -0.47}, {"member": "bare W(110)", "note": "Hf(MeCp)₂Me(OMe) → Hf(MeCp)₂(OMe)* + Me*, where the product has changes beyond this equation (1 C–H bond parted). Its top is a constrained structure, and no saddle. Somewhere on its path other bonds changed too, or an inhibitor was pushed up.", "r²SCAN+rVV10": -1.48, "rev-vdW-DF2": -0.98, "optB88-vdW": -1.06}], "agreement": {"margin": 0.1, "all methods": {"on_each_member's_sign": {"agree": 3, "disagree": 1}, "on_each_pair's_order": {"agree": 6, "disagree": 0}}, "rev-vdW-DF2 against r²SCAN+rVV10": {"on_each_member's_sign": {"agree": 3, "disagree": 0, "too_close_to_tell": 1}, "on_each_pair's_order": {"agree": 6, "disagree": 0}, "mean_difference": 0.388, "mean_absolute_difference_as_percent_of_the_mean_size": 51.5, "mean_absolute_difference_in_changes_between_members_as_percent_of_their_mean_size": 15.8}, "optB88-vdW against r²SCAN+rVV10": {"on_each_member's_sign": {"agree": 3, "disagree": 0, "too_close_to_tell": 1}, "on_each_pair's_order": {"agree": 6, "disagree": 0}, "mean_difference": 0.112, "mean_absolute_difference_as_percent_of_the_mean_size": 46.8, "mean_absolute_difference_in_changes_between_members_as_percent_of_their_mean_size": 43.0}, "HSE06-D3(BJ) against r²SCAN+rVV10": {"on_each_member's_sign": {"agree": 1, "disagree": 0, "too_close_to_tell": 1}, "on_each_pair's_order": {"agree": 1, "disagree": 0}, "mean_difference": 0.085, "mean_absolute_difference_as_percent_of_the_mean_size": 30.9, "mean_absolute_difference_in_changes_between_members_as_percent_of_their_mean_size": 12.7}, "ωB97M-V against r²SCAN+rVV10": {"on_each_member's_sign": {"agree": 1, "disagree": 0, "too_close_to_tell": 1}, "on_each_pair's_order": {"agree": 1, "disagree": 0}, "mean_difference": -0.195, "mean_absolute_difference_as_percent_of_the_mean_size": 70.9, "mean_absolute_difference_in_changes_between_members_as_percent_of_their_mean_size": 1.8}}}]}